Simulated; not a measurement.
{"series": "Substitutional Ta at the 1/2⟨110⟩ edge dislocation in fcc elements", "what_changes": "the host", "about": "These values are gathered from the members' own records, and the series may have further members that aren't given here. A pair of members is compared in the methods that have both. The methods disagree on it if two put it in opposite orders, each by more than any stated margin, and it's otherwise too close to tell if one is within that margin. Signs are counted likewise. A percentage is null where the mean size is within the margin. Agreement between methods doesn't show that they're right.", "quantities": [{"quantity": "the binding energy at the best place found, in eV (positive for attraction)", "methods_and_checks": ["Plane-wave PAW DFT, on periodic arrays of dislocations 1 to 4 nm apart. PBEsol relaxed the structures, or RPBE those of Fe, Co and Ni, and the other methods are single points. This kind of calculation narrowly missed its check against measurements. r²SCAN gave 9 of 13 bindings within a factor of 1.5 (median error 18%), while H in Al, N in Fe, O in Ta and Ag in Al were 36 to 70% too weak. Differences between like cases had 13 of 16 signs right, but a median error of 53%, where 50% was allowed. That covers only the hosts Al, Fe, Ni, Cu, Ag, Ta and W."], "members": [{"member": "Al", "note": "Its record lists doubts.", "PBEsol": -0.04, "r²SCAN": -0.03, "RPBE": -0.04}, {"member": "Ni"}, {"member": "Cu"}, {"member": "Rh"}, {"member": "Pd", "PBEsol": 0.06, "RPBE": -0.01}, {"member": "Ag", "note": "Its record lists doubts.", "PBEsol": -0.02, "r²SCAN": -0.01, "RPBE": -0.01}, {"member": "Ir", "RPBE": 0.6}, {"member": "Pt", "PBEsol": 0.1, "r²SCAN": 0.07, "RPBE": 0.07}, {"member": "Au", "note": "Its record lists doubts.", "PBEsol": -0.02, "r²SCAN": 0.03, "RPBE": 0.03}]}]}